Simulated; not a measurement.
{"series": "The Σ51 (117)[1-10] symmetric tilt boundary in diamond crystals", "what_changes": "the crystal", "about": "These values are gathered from the members' own records, and the series may have further members that aren't given here. A pair of members is compared in the methods that have both. The methods disagree on it if two put it in opposite orders, each by more than any stated margin, and it's otherwise too close to tell if one is within that margin. Signs are counted likewise. A percentage is null where the mean size is within the margin. Agreement between methods doesn't show that they're right.", "quantities": [{"quantity": "the boundary's energy, in J/m²", "methods_and_checks": ["DFT at 0 K in the DFT code, on the lowest form that a search with potentials found, but for any that was set aside. r²SCAN relaxed it, and HSE06 and PBEsol are single points, scaled to their own bulk volumes. The parted faces keep the boundary's repeat, with no larger reconstruction, and may keep part of the boundary. A larger repeat or a further search may find a weaker cut. Our energies of semiconductors' boundaries have no lab check, as we found no usable measurement in Si or Ge."], "members": [{"member": "C", "note": "Few or none of the search's random starts led straight to this form, so a lower one may well exist.", "r²SCAN": 3.636, "HSE06": 3.681, "PBEsol": 3.454}, {"member": "Ge", "note": "The grains are distorted even in their middles (an atom's neighbours lie up to 0.15 Å from their places), so the two boundaries interact. ", "r²SCAN": 0.522, "HSE06": 0.509, "PBEsol": 0.435}, {"member": "Si", "note": "The grains are distorted even in their middles (an atom's neighbours lie up to 0.14 Å from their places), so the two boundaries interact. ", "r²SCAN": 0.63, "HSE06": 0.61, "PBEsol": 0.525}], "agreement": {"margin": 0.02, "all methods": {"on_each_member's_sign": {"agree": 3, "disagree": 0}, "on_each_pair's_order": {"agree": 3, "disagree": 0}}, "HSE06 against r²SCAN": {"on_each_member's_sign": {"agree": 3, "disagree": 0}, "on_each_pair's_order": {"agree": 3, "disagree": 0}, "mean_difference": 0.004, "mean_absolute_difference_as_percent_of_the_mean_size": 1.6, "mean_absolute_difference_in_changes_between_members_as_percent_of_their_mean_size": 2.1}, "PBEsol against r²SCAN": {"on_each_member's_sign": {"agree": 3, "disagree": 0}, "on_each_pair's_order": {"agree": 3, "disagree": 0}, "mean_difference": -0.125, "mean_absolute_difference_as_percent_of_the_mean_size": 7.8, "mean_absolute_difference_in_changes_between_members_as_percent_of_their_mean_size": 3.1}}}, {"quantity": "the work of separation, in J/m²", "methods_and_checks": ["DFT at 0 K in the DFT code, on the lowest form that a search with potentials found, but for any that was set aside. r²SCAN relaxed it, and HSE06 and PBEsol are single points, scaled to their own bulk volumes. The parted faces keep the boundary's repeat, with no larger reconstruction, and may keep part of the boundary. A larger repeat or a further search may find a weaker cut. Our energies of semiconductors' boundaries have no lab check, as we found no usable measurement in Si or Ge."], "members": [{"member": "C", "note": "Few or none of the search's random starts led straight to this form, so a lower one may well exist.", "r²SCAN": 6.92, "HSE06": 7.38, "PBEsol": 7.36}, {"member": "Ge", "note": "The grains are distorted even in their middles (an atom's neighbours lie up to 0.15 Å from their places), so the two boundaries interact. ", "r²SCAN": 1.78, "HSE06": 1.74, "PBEsol": 1.62}, {"member": "Si", "note": "The grains are distorted even in their middles (an atom's neighbours lie up to 0.14 Å from their places), so the two boundaries interact. ", "r²SCAN": 2.38, "HSE06": 2.37, "PBEsol": 2.23}], "agreement": {"margin": 0.04, "all methods": {"on_each_member's_sign": {"agree": 3, "disagree": 0}, "on_each_pair's_order": {"agree": 3, "disagree": 0}}, "HSE06 against r²SCAN": {"on_each_member's_sign": {"agree": 3, "disagree": 0}, "on_each_pair's_order": {"agree": 3, "disagree": 0}, "mean_difference": 0.137, "mean_absolute_difference_as_percent_of_the_mean_size": 4.6, "mean_absolute_difference_in_changes_between_members_as_percent_of_their_mean_size": 9.7}, "PBEsol against r²SCAN": {"on_each_member's_sign": {"agree": 3, "disagree": 0}, "on_each_pair's_order": {"agree": 3, "disagree": 0}, "mean_difference": 0.0433, "mean_absolute_difference_as_percent_of_the_mean_size": 6.8, "mean_absolute_difference_in_changes_between_members_as_percent_of_their_mean_size": 11.7}}}, {"quantity": "the excess volume, in Å³/Å²", "methods_and_checks": ["DFT at 0 K in the DFT code, on the lowest form that a search with potentials found, but for any that was set aside. r²SCAN relaxed it, and HSE06 and PBEsol are single points, scaled to their own bulk volumes. The parted faces keep the boundary's repeat, with no larger reconstruction, and may keep part of the boundary. A larger repeat or a further search may find a weaker cut. Our energies of semiconductors' boundaries have no lab check, as we found no usable measurement in Si or Ge."], "members": [{"member": "C", "note": "Few or none of the search's random starts led straight to this form, so a lower one may well exist.", "r²SCAN": 0.28}, {"member": "Ge", "note": "The grains are distorted even in their middles (an atom's neighbours lie up to 0.15 Å from their places), so the two boundaries interact. ", "r²SCAN": 0.34}, {"member": "Si", "note": "The grains are distorted even in their middles (an atom's neighbours lie up to 0.14 Å from their places), so the two boundaries interact. ", "r²SCAN": 0.3}]}]}